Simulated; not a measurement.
{"material": "P4/nmm WO₃(001) on Fd-3m Y₂Ti₂O₇(100)", "family": "junctions of semiconductors and insulators", "design": {"substrate": "Y2Ti2O7", "film": "WO3", "fit": 1}, "method": "One abrupt interface between two stoichiometric slabs in vacuum, at 0 K, with the film strained to the substrate. Indices are on the axes of each space group's standard setting. Each crystal was relaxed beforehand in r²SCAN+rVV10 in VASP. The learned potential PET-MAD ranked its faces and endings, and with D3 chose the arrangement, and but for magnetic metals and some other magnets set the film's thinning and inner displacements and each slab's far face, which DFT holds as they are. r²SCAN+rVV10 in our DFT code (PAW, 480 eV, dipole correction) relaxed up to 6 Å on each side of the interface, and the same atoms of each slab alone, for up to three pairs of endings. The values are those of the pair with the highest work of separation less the cost of its two cuts, which is the potential's less what the bare slabs gain in DFT. Band edges are those of the unstrained bulk crystals in HSE06, plus any spin–orbit shift from r²SCAN in VASP, lined up by the atoms' potentials in each slab's middle, and followed to the interface along any field there.", "check_against_measurements": {"summary": "The valence offsets were compared with published measurements on 103 pairs, whatever face was measured, and the conduction offsets on 40, many of them derived from measured gaps. They were 0.91 and 0.93 eV off (root mean square). Half of the valence offsets were within 0.38 eV, but 19 missed by over 1 eV, and the worst by 3.9 eV. Sorted afterwards, those with a face that is said to be made neutral by a partly filled plane, or with a warning of a field, did no better than predicting no change, and those with a gap of over 6 eV were about 1.2 eV off. The work and the dipole are unchecked. About a fifth of the library was added after this comparison: most of its magnets, ordered alloys and semimetals, every crystal of over 24 atoms, and those with Pr, Nd or a noble gas.", "properties": {"valence offset": {"bar": "missed, with a mean error in a change of 0.92 eV, against a bar of 0.35 and 1.76 for predicting no change", "least_change_taken_as_resolved": "0.95 eV"}, "conduction offset": {"bar": "missed, with a mean error in a change of 0.70 eV, against a bar of 0.35 and 1.42 for predicting no change", "least_change_taken_as_resolved": "0.95 eV"}}}, "known_limit": "Our DFT code often warns that a k-mesh, which is shifted off Γ, lacks the crystal's symmetry. For 107 bulk crystals with that warning, the HSE06 gaps were within 0.1 eV of VASP's. Its effect on the slabs is untested.", "warnings": ["Nothing tests how far the two crystals would react in time, or whether this interface could be grown. Other faces, endings or oxygen contents can give very different values."], "caution": "Some of these results are doubtful; see the notes after them.", "substrate": {"formula": "Y2Ti2O7", "space_group": "Fd-3m", "lattice_lengths_A": [10.079, 10.079, 10.079], "face": "(100)", "cells_in_the_ending": 1, "outer_planes_before_relaxing": "O, YTi at 1.3 Å, O at 2.1 Å, O₄ at 2.5 Å (the cut goes through a plane of O₅, and leaves it partly filled, with O)", "on_the_relaxed_bare_face": "each element's outermost atom lies at a depth of 0.0 Å for O, 1.2 Å for Y and 1.2 Å for Ti", "hse06_gap_eV": 4.5, "r2scan_rvv10_gap_without_spin_orbit_coupling_eV": 3.29, "spin_orbit_coupling_included": true, "bare_ionisation_energy_eV": 7.15, "bare_electron_affinity_eV": 2.65}, "film": {"formula": "WO3", "space_group": "P4/nmm", "lattice_lengths_A": [5.302, 5.302, 3.92], "face": "(001)", "cells_in_the_ending": 1, "outer_planes_before_relaxing": "O, WO₄ at 2.0 Å, W at 2.3 Å (the cut goes through a plane of O₂, and leaves it partly filled, with O)", "on_the_relaxed_bare_face": "each element's outermost atom lies at a depth of 0.0 Å for O and 1.7 Å for W", "note": "The lattice lengths are the unstrained crystal's, and the bare levels the strained film's.", "hse06_gap_eV": 1.66, "r2scan_rvv10_gap_without_spin_orbit_coupling_eV": 0.94, "spin_orbit_coupling_included": true, "bare_ionisation_energy_eV": 9.11, "bare_electron_affinity_eV": 7.44}, "fit": "2 cells of WO₃(001) on 1 of Y₂Ti₂O₇(100), with [1-10] along [011], in 50.8 Å² and 184 atoms; the film is strained by −5.0% and −5.0% in the plane and +4.6% along its normal", "values": {"valence_offset_eV": -1.19, "conduction_offset_eV": -4.02, "work_of_separation_J_per_m2": 0.9, "shortest_distance_across_A": 2.02, "interface_dipole_eV": 0.77, "alignment": "staggered (type II), with the lower conduction edge in WO₃ and the higher valence edge in Y₂Ti₂O₇"}, "standard_errors": {"valence_offset_eV": 0.2, "conduction_offset_eV": 0.2, "interface_dipole_eV": 0.2}, "definitions": {"valence_offset_eV": "The film's valence edge less the substrate's.", "conduction_offset_eV": "The film's conduction edge less the substrate's.", "work_of_separation_J_per_m2": "The energy to part the interface into two relaxed slabs, with the film still strained.", "shortest_distance_across_A": "The shortest distance between an atom of the substrate and one of the film.", "interface_dipole_eV": "How far joining raises the film's levels against the substrate's, from where a common vacuum level puts them.", "standard_errors": "Rough allowances for tied endings, a field in a slab, charge in r²SCAN's bands or a semimetal's gap on the k-mesh. They aren't statistical, and leave out the method's own error."}, "search": ["the learned potential PET-MAD, with D3's dispersion, relaxed 30 placings of 2 pairs of endings, and has a work of separation of 0.96 J/m² for this one", "Y₂Ti₂O₇ ends, before relaxing and in one cell of its face, in O, YTi at 1.3 Å, O at 2.1 Å, O₄ at 2.5 Å (the cut goes through a plane of O₅, and leaves it partly filled, with O)", "WO₃ ends, before relaxing and in one cell of its face, in O, WO₄ at 2.0 Å, W at 2.3 Å (the cut goes through a plane of O₂, and leaves it partly filled, with O)"], "other_endings": ["in the same DFT with Y₂Ti₂O₇ ending in O₂, YTi at 1.3 Å, O at 2.1 Å, O₃ at 2.5 Å (the cut goes through a plane of O₅, and leaves it partly filled, with O₂), which ranks 0.61 J/m² behind: valence offset −0.05 eV, conduction offset −2.89 eV, dipole +0.12 eV and work of separation 0.42 J/m², with a bare ionisation energy of 8.94 eV for Y₂Ti₂O₇ and O–Y nearest across (its joined cell's furthest atom, of Ti, moved 0.47 Å; less sure, for a field in a slab and a slab that may have changed form)"], "bonding": "shortest distance across 2.02 Å (W–O, the film's atom first); contacts within 1.17 times their covalent radii and 0.7 Å of both atoms' shortest: W–O 2.0 per nm² at 2.02 Å, O–Ti 2.0 per nm² at 2.14 Å, O–Y 5.9 per nm² at 2.62–2.87 Å", "structure": {"cell_A": [[7.127, 0.0, 0.0], [0.0, 7.127, 0.0], [0.0, 0.0, 60.48]], "symbols": "O Y Ti O O O O O O Y Y Ti Ti O O O O O O O Y Y Ti Ti O O O O O O O Y Y Ti Ti O O O O O O O Y Y Ti Ti O O O O O O O Y Y Ti Ti O O O O O O O Y Y Ti Ti O O O O O O O Y Y Ti Ti O O O O O O Y Ti O O W O O O O W O O W O O O O W O O W O O O O W O O W O O O O W O O W O O O O W O O W O O O O W O O W O O O O W O O W O O O O W O O W O O O O W O O W O O O O W O O W O O O O W O O W O O O O W O", "substrate_atoms": 88, "positions_from_the_learned_potential_A": [[1.93, 5.84, 6.73], [2.17, 3.99, 7.99], [1.79, 7.1, 7.99], [0.15, 0.42, 8.6], [0.3, 3.69, 8.9], [2.77, 1.56, 8.47], [4.84, 6.04, 9.04], [2.01, 5.83, 9.27], [3.58, 3.69, 9.62], [6.82, 5.61, 9.87], [7.1, 2.03, 10.27], [3.46, 1.92, 10.26], [3.73, 5.54, 10.31], [3.56, 0.15, 11.17], [7.11, 0.08, 11.42], [5.07, 2.2, 11.25], [2.23, 5.06, 11.64], [5.13, 5.12, 11.49], [2.0, 2.16, 11.29], [7.12, 3.55, 12.06], [5.39, 0.02, 12.76], [1.77, 7.1, 12.7], [1.79, 3.69, 12.74], [5.38, 3.6, 12.77], [3.56, 3.56, 13.55], [3.56, -0.0, 14.0], [5.67, 5.02, 14.0], [1.46, 2.1, 14.0], [5.67, 2.1, 14.0], [1.46, 5.02, 14.0], [7.13, -0.0, 14.46], [3.56, 1.78, 15.26], [3.56, 5.35, 15.26], [-0.0, 5.35, 15.26], [-0.0, 1.78, 15.26], [-0.0, 3.56, 16.07], [3.56, 3.56, 16.52], [1.46, 5.67, 16.52], [5.67, 1.46, 16.52], [1.46, 1.46, 16.52], [5.67, 5.67, 16.52], [3.56, -0.0, 16.97], [1.78, 3.56, 17.78], [5.35, 3.56, 17.78], [5.35, -0.0, 17.78], [1.78, -0.0, 17.78], [0.0, 0.0, 18.59], [7.13, 3.56, 19.04], [2.1, 1.46, 19.04], [5.02, 5.67, 19.04], [2.1, 5.67, 19.04], [5.02, 1.46, 19.04], [3.56, 3.56, 19.49], [0.0, 5.35, 20.3], [0.0, 1.78, 20.3], [3.56, 1.78, 20.3], [3.56, 5.35, 20.3], [3.56, -0.0, 21.11], [0.0, 0.0, 21.56], [5.02, 2.1, 21.56], [2.1, 5.02, 21.56], [5.02, 5.02, 21.56], [2.1, 2.1, 21.56], [-0.0, 3.56, 22.01], [5.34, 0.02, 22.87], [1.8, 7.12, 22.84], [1.8, 3.52, 22.81], [5.36, 3.43, 22.86], [3.56, 3.56, 23.54], [3.56, 7.09, 24.09], [5.57, 5.01, 24.21], [1.51, 2.08, 24.04], [5.68, 2.07, 24.03], [1.53, 4.99, 24.27], [0.0, 7.05, 24.41], [3.46, 1.66, 25.55], [3.55, 5.14, 25.27], [7.04, 5.25, 25.27], [0.21, 1.63, 25.38], [0.02, 3.51, 26.01], [3.98, 3.52, 26.65], [5.73, 1.37, 26.55], [1.5, 1.16, 26.43], [6.48, 5.82, 26.95], [3.75, 6.79, 26.81], [5.77, 3.25, 27.77], [5.26, 7.09, 27.66], [5.12, 1.25, 29.05], [4.98, 1.67, 53.75], [4.98, 1.66, 52.06], [1.82, 7.03, 51.67], [3.17, 2.06, 51.68], [4.58, 6.97, 51.68], [3.23, 4.82, 51.68], [1.42, 1.66, 51.16], [4.98, 1.66, 49.57], [1.41, 1.66, 49.44], [4.97, 1.66, 47.85], [1.79, 7.0, 47.42], [3.19, 2.04, 47.43], [4.6, 7.0, 47.42], [3.2, 4.84, 47.42], [1.41, 1.66, 46.99], [4.98, 1.66, 45.45], [1.42, 1.66, 45.29], [4.97, 1.66, 43.75], [1.79, 7.0, 43.32], [3.19, 2.04, 43.33], [4.6, 7.0, 43.32], [3.2, 4.84, 43.32], [1.41, 1.66, 42.89], [4.98, 1.66, 41.35], [1.42, 1.66, 41.19], [4.97, 1.66, 39.65], [1.79, 7.0, 39.22], [3.19, 2.04, 39.22], [4.6, 7.0, 39.22], [3.2, 4.84, 39.22], [1.41, 1.66, 38.79], [4.98, 1.66, 37.24], [1.42, 1.66, 37.09], [4.97, 1.66, 35.55], [1.79, 7.0, 35.12], [3.19, 2.04, 35.12], [4.6, 7.0, 35.12], [3.2, 4.84, 35.12], [1.43, 1.65, 34.68], [4.71, 1.93, 32.82], [1.51, 1.61, 32.97], [4.82, 1.61, 31.11], [1.66, 6.94, 30.58], [3.04, 2.05, 30.58], [4.37, 6.94, 31.2], [3.09, 4.75, 30.96], [1.21, 1.7, 30.49], [0.74, 2.06, 28.89], [1.42, 5.23, 53.75], [1.42, 5.22, 52.06], [5.38, 3.47, 51.67], [6.73, 5.62, 51.68], [1.02, 3.41, 51.68], [6.79, 1.26, 51.68], [4.98, 5.22, 51.16], [1.41, 5.22, 49.57], [4.98, 5.22, 49.44], [1.41, 5.22, 47.85], [5.36, 3.44, 47.42], [6.76, 5.6, 47.43], [1.04, 3.44, 47.42], [6.76, 1.28, 47.42], [4.97, 5.22, 46.99], [1.41, 5.22, 45.45], [4.98, 5.22, 45.29], [1.41, 5.22, 43.75], [5.36, 3.44, 43.32], [6.76, 5.6, 43.33], [1.04, 3.44, 43.32], [6.76, 1.28, 43.32], [4.97, 5.22, 42.89], [1.41, 5.22, 41.35], [4.98, 5.22, 41.19], [1.41, 5.22, 39.65], [5.36, 3.44, 39.22], [6.76, 5.6, 39.22], [1.04, 3.44, 39.22], [6.76, 1.28, 39.22], [4.97, 5.22, 38.79], [1.41, 5.22, 37.24], [4.98, 5.22, 37.09], [1.41, 5.22, 35.55], [5.36, 3.44, 35.12], [6.76, 5.6, 35.12], [1.04, 3.44, 35.12], [6.76, 1.28, 35.12], [4.97, 5.2, 34.67], [1.45, 5.43, 33.12], [4.95, 5.09, 32.94], [1.35, 5.28, 31.42], [5.33, 3.41, 30.52], [6.67, 5.65, 31.06], [0.9, 3.51, 31.11], [6.69, 1.23, 31.21], [4.89, 5.21, 30.7], [4.93, 5.47, 28.96]], "relaxed_positions_A": [[1.93, 5.84, 6.73], [2.17, 3.99, 7.99], [1.79, 7.1, 7.99], [0.15, 0.42, 8.6], [0.3, 3.69, 8.9], [2.77, 1.56, 8.47], [4.84, 6.04, 9.04], [2.01, 5.83, 9.27], [3.58, 3.69, 9.62], [6.82, 5.61, 9.87], [7.1, 2.03, 10.27], [3.46, 1.92, 10.26], [3.73, 5.54, 10.31], [3.56, 0.15, 11.17], [7.11, 0.08, 11.42], [5.07, 2.2, 11.25], [2.23, 5.06, 11.64], [5.13, 5.12, 11.49], [2.0, 2.16, 11.29], [7.12, 3.55, 12.06], [5.39, 0.02, 12.76], [1.77, 7.1, 12.7], [1.79, 3.69, 12.74], [5.38, 3.6, 12.77], [3.56, 3.56, 13.55], [3.56, 0.0, 14.0], [5.67, 5.02, 14.0], [1.46, 2.1, 14.0], [5.67, 2.1, 14.0], [1.46, 5.02, 14.0], [7.13, 0.0, 14.46], [3.56, 1.78, 15.26], [3.56, 5.35, 15.26], [0.0, 5.35, 15.26], [0.0, 1.78, 15.26], [0.0, 3.56, 16.07], [3.56, 3.56, 16.52], [1.46, 5.67, 16.52], [5.67, 1.46, 16.52], [1.46, 1.46, 16.52], [5.67, 5.67, 16.52], [3.56, 0.0, 16.97], [1.78, 3.56, 17.78], [5.35, 3.56, 17.78], [5.35, 0.0, 17.78], [1.78, 0.0, 17.78], [0.0, 0.0, 18.59], [7.13, 3.56, 19.04], [2.1, 1.46, 19.04], [5.02, 5.67, 19.04], [2.1, 5.67, 19.04], [5.02, 1.46, 19.04], [3.56, 3.56, 19.49], [0.0, 5.35, 20.3], [0.0, 1.78, 20.3], [3.56, 1.78, 20.3], [3.56, 5.35, 20.3], [3.56, 0.0, 21.11], [0.0, 0.0, 21.56], [5.02, 2.1, 21.56], [2.1, 5.02, 21.56], [5.02, 5.02, 21.56], [2.1, 2.1, 21.56], [0.0, 3.56, 22.01], [5.33, 0.03, 22.83], [1.8, 7.14, 22.82], [1.8, 3.54, 22.77], [5.35, 3.43, 22.84], [3.55, 3.57, 23.54], [3.56, 7.09, 24.08], [5.58, 5.02, 24.21], [1.52, 2.08, 24.02], [5.66, 2.08, 24.04], [1.51, 5.0, 24.26], [-0.01, 7.07, 24.43], [3.49, 1.69, 25.49], [3.54, 5.16, 25.23], [7.04, 5.29, 25.25], [0.25, 1.66, 25.37], [0.03, 3.53, 26.0], [4.0, 3.55, 26.61], [5.76, 1.4, 26.59], [1.54, 1.2, 26.42], [6.46, 5.8, 26.98], [3.77, 6.82, 26.78], [5.78, 3.32, 27.72], [5.27, 7.11, 27.64], [5.07, 1.24, 29.1], [4.94, 1.69, 53.6], [4.94, 1.68, 51.91], [1.78, 7.05, 51.52], [3.13, 2.08, 51.53], [4.54, 6.99, 51.53], [3.19, 4.84, 51.53], [1.38, 1.68, 51.01], [4.94, 1.68, 49.43], [1.38, 1.68, 49.3], [4.94, 1.68, 47.7], [1.76, 7.02, 47.27], [3.16, 2.06, 47.28], [4.56, 7.02, 47.27], [3.16, 4.86, 47.28], [1.37, 1.68, 46.85], [4.94, 1.68, 45.3], [1.38, 1.68, 45.15], [4.94, 1.68, 43.6], [1.76, 7.02, 43.17], [3.16, 2.06, 43.18], [4.56, 7.02, 43.17], [3.16, 4.86, 43.17], [1.37, 1.68, 42.74], [4.94, 1.68, 41.2], [1.38, 1.68, 41.05], [4.94, 1.68, 39.5], [1.76, 7.02, 39.07], [3.16, 2.06, 39.08], [4.56, 7.02, 39.07], [3.16, 4.86, 39.07], [1.37, 1.68, 38.64], [4.94, 1.68, 37.1], [1.38, 1.68, 36.94], [4.94, 1.68, 35.4], [1.76, 7.02, 34.97], [3.16, 2.06, 34.97], [4.56, 7.02, 34.97], [3.16, 4.86, 34.97], [1.39, 1.67, 34.56], [4.7, 1.88, 32.8], [1.47, 1.63, 32.84], [4.71, 1.61, 31.06], [1.63, 6.97, 30.54], [2.96, 2.11, 30.61], [4.27, 6.93, 31.18], [3.02, 4.74, 30.9], [1.11, 1.7, 30.51], [0.65, 2.08, 28.9], [1.38, 5.25, 53.6], [1.38, 5.24, 51.91], [5.34, 3.49, 51.52], [6.69, 5.64, 51.53], [0.98, 3.43, 51.53], [6.76, 1.28, 51.53], [4.94, 5.24, 51.01], [1.38, 5.24, 49.43], [4.94, 5.25, 49.3], [1.37, 5.24, 47.7], [5.32, 3.46, 47.27], [6.72, 5.63, 47.28], [1.0, 3.46, 47.27], [6.72, 1.3, 47.28], [4.94, 5.24, 46.85], [1.38, 5.24, 45.3], [4.94, 5.24, 45.15], [1.37, 5.24, 43.6], [5.32, 3.46, 43.17], [6.72, 5.63, 43.18], [1.0, 3.46, 43.17], [6.72, 1.3, 43.17], [4.94, 5.24, 42.74], [1.38, 5.24, 41.2], [4.94, 5.24, 41.05], [1.37, 5.24, 39.5], [5.32, 3.46, 39.07], [6.72, 5.63, 39.08], [1.0, 3.46, 39.07], [6.72, 1.3, 39.07], [4.94, 5.24, 38.64], [1.38, 5.24, 37.1], [4.94, 5.24, 36.94], [1.37, 5.24, 35.4], [5.32, 3.46, 34.97], [6.72, 5.63, 34.97], [1.0, 3.46, 34.97], [6.72, 1.3, 34.97], [4.94, 5.23, 34.58], [1.38, 5.45, 33.06], [4.94, 5.1, 32.86], [1.3, 5.28, 31.35], [5.29, 3.43, 30.55], [6.62, 5.7, 30.93], [0.8, 3.53, 31.11], [6.62, 1.2, 31.2], [4.84, 5.22, 30.65], [4.82, 5.45, 28.91]], "largest_force_eV_per_A": 0.058}, "notes_on_the_results": {"warnings": ["Y₂Ti₂O₇'s bare levels, and so the dipole, are those of its partly filled plane, and may be far from a real surface's. So may the line-up, where the crystals hardly bond.", "In the slab of WO₃, the elements' potentials have shifted from the bulk's by amounts that differ by 0.46 eV, and their mean places its edges.", "WO₃'s bare levels, and so the dipole, are those of its partly filled plane, and may be far from a real surface's. So may the line-up, where the crystals hardly bond.", "In r²SCAN's narrower gaps the two crystals' bands overlap, so charge that passes between them may make the offsets too small.", "In the joined cell, through much of the slab of WO₃, some distances between neighbours have changed by about 0.8 Å beyond any strain, so it may no longer have the structure that is named."]}, "run_times": ["structure search with the learned potential PET-MAD and D3 (184 atoms): 648 s on 16 vCPUs (AMD EPYC).", "r²SCAN+rVV10 potentials and edges of a bulk crystal in our DFT code, 2 runs (8 to 22 atoms): 8 s each on 16 vCPUs (AMD EPYC, Intel Xeon).", "HSE06 band edges of a bulk crystal in our DFT code (22 atoms): 8 s on 60 vCPUs (AMD EPYC).", "HSE06 band edges of a bulk crystal in our DFT code (8 atoms): 5 s on 16 vCPUs (AMD EPYC).", "r²SCAN+rVV10 relaxation of a slab in our DFT code, 5 runs (88 to 184 atoms): 38 to 451 s each on 16 vCPUs (AMD EPYC).", "r²SCAN+rVV10 single point of a slab in our DFT code, 5 runs (88 to 184 atoms): 60 to 501 s each on 16 vCPUs (AMD EPYC, Intel Xeon)."]}